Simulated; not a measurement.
{"property": "how strain changes a point defect's energies", "host": "rutile GeO2", "formula": "GeO2", "defect": "Ga on a site of Ge paired with an interstitial H", "symbol": "Ga_Ge–H_i", "method": "Plane-wave PAW DFT, in a supercell of 144 sites with one k-point away from Γ, Gaussian smearing of 0.01 eV and no symmetry, at 0 K and without vibrations, dispersion or spin–orbit coupling. Each charge starts from its own lowest site, structure and spin, which a search of many sites, rebonded shapes and random moves had found in r²SCAN and HSE06, without strain and with an older build. HSE06 relaxed the atoms to 0.005 eV/Å without strain, and to 0.01 at each strain of the series. DD-r²SCAN and r²SCAN each moved the atoms again, without strain. Each method has its own lattice and elastic constants, and its cutoff's middle is 510 eV in HSE06, 570 eV in DD-r²SCAN and 570 eV in r²SCAN. DD-r²SCAN is a dielectric-dependent global hybrid on r²SCAN, whose 24.9% of exact exchange is the inverse of r²SCAN's optical permittivity. G₀W₀ gives only the slope of the host's gap, on r²SCAN's orbitals and lattice and among 4×4×4 k-points, and warned that its gap or screening isn't converged. Each relaxed cell was searched for lower electronic states. A strained one starts from the unstrained structure and magnetic order, so another form may come lower under strain. Dipoles come from the stress less the perfect supercell's, averaged over the defect's own symmetry.", "known_error": "Against measurements, and as a share of their mean size, HSE06 missed the volumes of 12 dopants in Si, Ge, GaAs and diamond by 20% on average, the pressure shifts of 16 levels in Si, Ge, GaAs and InP by 19%, and the traceless dipoles of 6 defects in Si and diamond by 26%, with every clear sign right. Most of those levels' shifts are largely the band's own. No other host was checked, and so no oxide or nitride.", "definitions": "Strain and stress are positive in tension. The conventional cell's a lies along x and its b in the plane of x and y, and tensors are listed as xx, yy, zz, yz, xz and xy. The elastic dipole is minus the formation energy's slope in the strain, with the atoms' chemical potentials fixed. The relaxation volume is that energy's slope in the pressure, where 1 Å³ is 6.24 meV/GPa. It's the crystal's change of volume at a fixed number of sites. An atom's listed neighbours are only its nearest, and may leave out bonds that are over about a tenth longer. Under biaxial strain the crystal is a film on the named plane with a free face, and under uniaxial stress a bar along the named direction with free sides, both by linear elasticity. Slopes are for the printed orientation under each equivalent plane or direction. The series takes at each sign the one that lowers the energy most, as if the defect could turn. The values hold only for the printed form and its copies under the host's symmetry. Any form on an unlike site or along an unlike bond wasn't strained, though it can lie close in energy and have slopes of the other sign.", "notes": [], "host_crystal": {"space_group": "P4_2/mnm", "a_b_c_Å": {"HSE06": [4.408, 4.408, 2.861], "DD-r²SCAN": [4.369, 4.369, 2.844], "r²SCAN": [4.412, 4.412, 2.87]}, "volume_per_atom_Å3": {"HSE06": 9.27, "DD-r²SCAN": 9.05, "r²SCAN": 9.31}, "bulk_modulus_GPa": {"HSE06": 244, "DD-r²SCAN": 274, "r²SCAN": 241}, "elastic_constants_in_HSE06_GPa": {"C11": 330, "C12": 179, "C13": 183, "C33": 603, "C44": 158, "C66": 261}, "band_gap_eV": {"HSE06": 3.85, "DD-r²SCAN": 5.43, "r²SCAN": 2.5}, "gap_under_pressure_meV_per_GPa": {"HSE06": 52.8, "DD-r²SCAN": 52.1, "r²SCAN": 51.4, "G₀W₀": 64.3}}, "states": [{"charge": 0, "net_spin_μB": 0, "structure_in_HSE06": {"point_group_within_0.1_Å": "1", "in_words": "One Ga has 6 O at 1.88 to 2.06 Å, and lies on a site of Ge, which in the perfect crystal has 6 neighbours at a mean 1.89 Å. One H lies between the sites, with 1 O at 0.98 Å.", "nearest_atoms_Å": ["Ga 0.10 -0.92 -0.75", "H -0.10 0.92 0.75", "O -0.73 0.17 0.79", "O 0.93 -1.74 -2.22", "O 0.91 -1.72 0.79", "O -1.35 -2.21 -0.69", "O -0.81 0.02 -2.18", "O 1.44 0.53 -0.69"]}, "Bader_charges_and_volumes_in_HSE06": "Ga +2.09 e and 6.6 Å³; H +0.63 e and 1.2 Å³; the perfect host's Ge +2.64 e and 5.9 Å³; the perfect host's O -1.32 e and 11.0 Å³", "elastic_dipole_eV": {"HSE06": [10.4, 5.6, 8.3, 0.0, 0.4, -2.5], "DD-r²SCAN": [11.1, 6.1, 8.7, 0.0, 0.5, -2.5], "r²SCAN": [10.2, 5.1, 7.9, 0.0, 0.4, -2.5]}, "relaxation_volume_Å3": {"HSE06": 5.3, "DD-r²SCAN": 5.0, "r²SCAN": 5.1}, "slopes_of_the_formation_energy": {"meV_per_%_of_biaxial_strain": {"(0 0 1)": {"HSE06": -109, "DD-r²SCAN": -118, "r²SCAN": -106}}, "meV_per_%_of_strain_under_uniaxial_stress": {"[1 0 0]": {"HSE06": -65, "DD-r²SCAN": -68, "r²SCAN": -65}, "[0 1 0]": {"HSE06": 5, "DD-r²SCAN": 6, "r²SCAN": 10}}}}], "agreement_of_the_methods": "Each of the defect's volumes and slopes has 3 methods. Of the 4 that aren't close to zero, they agree on every sign, and their range is a median 8% of the largest size.", "series_in_HSE06": {"hydrostatic_pressure": {"volume_change_%": [-1.5, 0.0, 1.5], "pressure_GPa": [3.84, 0.0, -3.49], "band_gap_eV": [4.052, 3.854, 3.665], "charge_0": {"change_in_formation_energy_meV": [121, 0, -119], "mean_distance_from_Ga_to_its_6_nearest_O_Å": [1.941, 1.951, 1.961], "mean_distance_from_H_to_its_1_nearest_O_Å": [0.979, 0.978, 0.977]}}, "biaxial_strain_on_(0 0 1)": {"strain_%": [-2.0, -1.0, 0.0, 1.0, 2.0], "stress_GPa": [-8.97, -4.23, 0.0, 3.73, 6.98], "volume_change_per_unit_strain": 1.39, "band_gap_eV": [4.126, 3.977, 3.854, 3.756, 3.685], "charge_0": {"change_in_formation_energy_meV": [226, 111, 0, -107, -212], "mean_distance_from_Ga_to_its_6_nearest_O_Å": [1.936, 1.944, 1.951, 1.958, 1.964], "mean_distance_from_H_to_its_1_nearest_O_Å": [0.98, 0.979, 0.978, 0.977, 0.976]}}, "uniaxial_stress_along_[1 0 0]_unless_another_is_named": {"strain_%": [-1.0, 0.0, 1.0], "stress_GPa": [-2.19, 0.0, 2.19], "volume_change_per_unit_strain": 0.38, "band_gap_eV": [3.891, 3.854, 3.829], "charge_0": {"direction": ["[0 1 0]", null, "[1 0 0]"], "change_in_formation_energy_meV": [-7, 0, -65], "mean_distance_from_Ga_to_its_6_nearest_O_Å": [1.949, 1.951, 1.953], "mean_distance_from_H_to_its_1_nearest_O_Å": [0.981, 0.978, 0.98]}}}, "run_times": ["HSE06 relaxation and search for lower states of the perfect supercell, in the DFT code (144 atoms): 21 s on one H200.", "HSE06 relaxation and search for lower states, in the DFT code (145 atoms): 27 s on one H100.", "HSE06 relaxations and searches for lower states under strain of the perfect supercell, in the DFT code, 3 runs (144 atoms): 35 to 42 s each on one H200.", "HSE06 relaxations and searches for lower states under strain of the perfect supercell, in the DFT code (144 atoms): 75 s on one H100.", "HSE06 relaxations and searches for lower states under strain, in the DFT code (145 atoms): 150 s on one H100.", "DD-r²SCAN relaxation and search for lower states of the perfect supercell, in the DFT code (144 atoms): 28 s on one H200.", "DD-r²SCAN relaxation and search for lower states, in the DFT code (145 atoms): 54 s on one H100.", "r²SCAN relaxation and search for lower states of the perfect supercell, in the DFT code (144 atoms): 155 s on 8 vCPUs (Intel Xeon).", "r²SCAN relaxation and search for lower states, in the DFT code (145 atoms): 412 s on 8 vCPUs (Intel Xeon)."]}